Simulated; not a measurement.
{"formula": "HfNi2ZnSb2", "space_group": "I-42d", "property": "Bader charges", "method": {"name": "r²SCAN, with Bader's analysis of the density", "program": "our DFT code", "known_error": "In our tests on over 100 crystals, our DFT code's and VASP's mean charges of an element differed by 0.01 e in the median, and by about 0.3 e at most, in perchlorates, where our DFT code's match a calculation with all the electrons."}, "notes": ["A Bader charge is not an oxidation state: in a salt it's usually smaller, and in an alloy it also counts how the atoms share the space.", "Our own script averages the atoms' charges, and gives any maximum of the density on a bond between two like atoms of a non-metal or metalloid to those atoms.", "Electrons between the atoms, as in an electride, count as an atom's unless the density has a maximum there.", "The values leave out spin–orbit coupling."], "structure": {"cell": {"a": 6.002, "c": 12.028}, "sites": [["Hf", "4a", 0, 0, 0], ["Ni", "8d", 0.2465, 0.25, 0.125], ["Zn", "4b", 0, 0, 0.5], ["Sb", "8c", 0, 0, 0.254]], "relaxed_in": "r²SCAN", "starting_structure": "a guess, made by putting other elements into another crystal's structure, and relaxing or resizing it with learned potentials"}, "values": {"mean_charges_e": {"Hf": 1.6, "Ni": -0.67, "Zn": 0.48, "Sb": -0.37}, "mean_basin_volumes_Å3": {"Hf": 14.5, "Ni": 14.8, "Zn": 13.9, "Sb": 25.1}}, "ground_state": {"method": "r²SCAN", "program": "our DFT code", "energy_above_hull_meV_per_atom": 9, "magnetic_order": "none"}, "run_times": {"this_property": ["Our DFT code, r²SCAN single point with Bader charges (12 atoms, 392 k-points): 60 s on 4 vCPUs (AMD EPYC)."]}}